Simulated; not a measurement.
{"formula": "TlPO4·H2O", "space_group": "P-1", "property": "band gap", "method": {"name": "HSE06, without phonons or spin–orbit coupling, but for the values that name the coupling", "program": "dft", "known_error": "In our tests on 150 semiconductors to which it gave 1 to 4 eV, HSE06 missed the measured gap by 0.3 eV on average, and was up to about 1 eV too narrow in ionic ones."}, "notes": ["The change that spin–orbit coupling makes to the gap is from HSE06 made self-consistent with it.", "Coordinates of k are in the reciprocal axes of the conventional cell."], "structure": {"cell": {"a": 5.526, "b": 5.634, "c": 6.636, "alpha": 97.81, "beta": 95.11, "gamma": 106.72}, "sites": [["Tl", "2i", 0.1402, 0.2452, 0.2297], ["H", "2i", 0.42, 0.8696, 0.7851], ["H", "2i", 0.4161, 0.8683, 0.2697], ["P", "2i", 0.2303, 0.3718, 0.7483], ["O", "2i", 0.0584, 0.27, 0.543], ["O", "2i", 0.1467, 0.1644, 0.8856], ["O", "2i", 0.1902, 0.6183, 0.8515], ["O", "2i", 0.4358, 0.0495, 0.2835], ["O", "2i", 0.485, 0.5854, 0.2683]], "relaxed_in": "r²SCAN", "starting_structure": "a guess, made by putting other elements into another crystal's structure, and relaxing or resizing it with learned potentials"}, "values": {"band_gap_eV": 3.56, "gap_type": "indirect", "valence_top_at": "zone-boundary point k = (0.5, 0, 0)", "conduction_bottom_at": "Γ", "least_direct_gap_eV": 3.71, "least_direct_gap_at": "Γ", "band_gap_with_spin_orbit_eV": 3.57, "least_direct_gap_with_spin_orbit_eV": 3.73}, "ground_state": {"method": "r²SCAN", "program": "dft", "energy_above_hull_meV_per_atom": 0, "band_gap_eV": 2.43, "band_gap_with_spin_orbit_eV": 2.44, "magnetic_order": "none"}, "run_times": {"this_property": ["HSE06 single point with band energies, 2 runs (18 atoms): 8 s (3×3×3 k-mesh, bands at 2 k-points) and 23 s (48 k-points, bands at 6 k-points) on 16 vCPUs.", "HSE06+SOC single point with band energies (18 atoms, 3×3×3 k-mesh, bands at 2 k-points): 59 s on 16 vCPUs (AMD EPYC).", "Together these used 24 vCPU-minutes."]}}